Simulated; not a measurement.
{"reaction": "Ti(N(CH3)2)3Cp + Si2H6 → TiH(N(CH3)2)2Cp + CH3N(CH3)SiH2SiH3", "what": "Exchange of ligands in the gas: N(CH3)2 on Ti changes places with H on the Si of Si2H6.", "abbreviations": {"Cp": "cyclopentadienyl, C5H5"}, "about": "One reaction of two uncharged molecules in the gas. The first is a precursor for atomic layer or chemical vapour deposition, a fragment of one or the product of its earlier exchanges, and the other a co-reactant, etchant, by-product or radical that it may meet. Such reactions run where doses overlap, and are only analogues of those on a surface. The reaction was listed by rule, so the same pair may react faster in another way, and its molecules may never have been made. Each is taken as a monomer, though some, such as BH3 and many of Al's, dimerise. Formulas show which atoms are joined, and no multiple bonds.", "method": {"program": "PySCF 2.15.1, in Gaussian basis sets with density fitting. Elements beyond Kr have scalar-relativistic core potentials, and lighter ones no relativity.", "search": "The learned potential OrbMol-v2 searched each molecule's shapes, conformers and spins. It sought the path from random guesses with the bonds half made, and by drawing the free molecules together, and followed each saddle down on both sides. Isomers of one complex are taken to interconvert freely.", "structures": "The lowest few forms of each molecule and the lowest path's saddles were relaxed in ωB97X-D3(BJ), in def2-TZVP with def2-SVP on C and H. So were that path's intermediates, and the reactants' complex and the deepest one where the potential binds them by over 34 kJ/mol, in one whole spin. That functional also gave the harmonic vibrations (by finite differences), the dipoles, the Mayer bond orders and the Hirshfeld charges, whose free atoms are spherical, spin-restricted Hartree–Fock ones.", "energies": "Single points on those structures in def2-TZVPD, with no counterpoise correction. ωB97M-V is the main method, and each molecule has the spin that is lowest in it. Open shells are unrestricted, and so is a singlet saddle, pair's complex or molecule with a partly filled d shell, where ωB97X-D3(BJ) finds that lower. Those states were tested for stability only in that functional, from which the others start. The d⁰ molecules of Cr, Ru and Os were tested too, unless a doubt says otherwise, but are taken as open shells only where all four functionals prefer that by 8 kJ/mol or more, since exact exchange favours it. Other singlet molecules are restricted and untested. r²SCAN has no exact exchange, and usually puts barriers too low. Spin–orbit coupling is left out, but for the levels of free O, OH and halogen atoms, which are from separate first-order PBE0 runs in our DFT code.", "thermal_terms": "Ideal gases at 1 bar, of rigid rotors with unscaled harmonic vibrations, each in one conformer. The entropy of modes under about 100 cm⁻¹ is damped by Grimme's formula. All the methods share these terms.", "rates": "Transition-state theory from the free reactants over each saddle, with Eckart's tunnelling. That is in series with their meeting, as hard spheres 5 Å across, and with the products' parting, by detailed balance with such a meeting (or for a single product, with its falling apart at kT/h). They're forward rates, in the limit of high pressure, with any complex in a steady state. An error of 10 kJ/mol changes one eightfold at 300 °C. The shared entropies' error can be tenfold too, and isn't in the spread."}, "known_errors": ["Against measurements on small molecules, ωB97M-V missed three of our five marks. Its reaction enthalpies are off by 7 kJ/mol on average (8%) in 27 cases with no transition metal, which passed, and by 20 (24%) in 14 with one, which missed. Its 16 rates of abstraction are off threefold on average, which passed. Its 12 other rates are off twentyfold, and their changes between like cases by 106%, which missed. The worst are its only two of transition metals: Ti(NMe2)4 with NH3 is ten million times too slow, for no known reason, and Fe(CO)4 with H2, which changes spin, 20,000 times too fast. Its 20 activation energies are off by 7 kJ/mol (42%), which missed. In that order CCSD(T), which lacks that Ti case, is off by 6%, 16%, elevenfold, eightfold and 21%. Four more cases have no calculated rate. Nearly all the rates are of silanes and germanes, and none is of Mo, W, Ru, Rh or Ir, nor of an exchange between centres, a silylation, an addition to an oxo or a transfer of O.", "In 47 random cases with a rate, most of them small, a separate search from other random starts gave one over ten times higher in 1 (2%), by 300,000 times, and over ten times lower in 2.", "DFT refines only the potential's lowest saddle for a stage, unless that fails. "], "molecules": {"Ti(N(CH3)2)3Cp": {"spin": "singlet", "reacting_bonds": ["Ti–N 1.91 Å, order 1.00"], "dipole_D": 0.39, "symmetry_number": 1}, "Si2H6": {"spin": "singlet", "reacting_bonds": ["Si–H 1.49 Å, order 0.95"], "charges_e": ["Si +0.20"], "dipole_D": 0.0, "symmetry_number": 6}, "TiH(N(CH3)2)2Cp": {"spin": "singlet", "reacting_bonds": ["Ti–H 1.71 Å, order 0.92"], "dipole_D": 1.6, "symmetry_number": 1}, "CH3N(CH3)SiH2SiH3": {"spin": "singlet", "reacting_bonds": ["Si–N 1.72 Å, order 1.12"], "charges_e": ["Si +0.26"], "dipole_D": 1.26, "symmetry_number": 1}}, "reaction_enthalpy_at_298_K_kJ_mol": {"ωB97M-V": 27.4, "PW6B95-D3(BJ)": 34.7, "PBE0-D3(BJ)": 35.0, "r²SCAN-D4": 44.0, "range": "16.6 kJ/mol, 47% of their mean size", "signs": "agree"}, "of_which_zero_point_kJ_mol": 1.2, "reaction_entropy_at_298_K_J_mol_K": 25.7, "ωB97M-V_reaction_free_energy_at_1_bar_kJ_mol": {"100 °C": 17.8, "200 °C": 15.3, "300 °C": 12.9, "400 °C": 10.4}, "paths": [{"whole_spin": "singlet", "tries": 248, "path": "The lowest found. A lower one may exist.", "stages": [{"saddle_between": "the reactants' complex and the products' complex, by descents in DFT", "imaginary_mode_cm-1": "95i", "enthalpy_over_the_free_reactants_at_298_K_kJ_mol": {"ωB97M-V": 48.5, "PW6B95-D3(BJ)": 38.8, "PBE0-D3(BJ)": 45.4, "r²SCAN-D4": 52.6, "range": "13.8 kJ/mol, 30% of their mean size", "signs": "agree"}, "of_which_zero_point_kJ_mol": 12.5, "entropy_at_298_K_J_mol_K": -206.0, "parting": ["Ti–N 2.06 Å, order 0.68", "Si–H 1.50 Å, order 0.80"], "forming": ["Ti–H 2.37 Å, order 0.15", "Si–N 2.20 Å, order 0.33"], "charge_on_the_first_reactants_atoms_e": 0.21, "structure_Å": "Ti 0.00 0.00 0.00; C -0.71 1.10 2.76; H -1.60 0.75 3.32; H 0.15 0.51 3.07; H -0.52 2.14 3.07; N -0.93 1.03 1.32; C -2.02 1.94 0.98; H -2.97 1.63 1.45; H -1.80 2.96 1.33; H -2.17 1.98 -0.11; C -2.64 -0.54 -0.96; H -3.47 0.15 -1.20; H -2.83 -1.48 -1.51; H -2.69 -0.74 0.12; N -1.36 0.04 -1.33; C -1.33 0.39 -2.73; H -0.42 0.94 -3.00; H -2.20 1.03 -2.99; H -1.38 -0.51 -3.38; C 2.49 1.64 0.68; H 3.11 0.75 0.86; H 3.17 2.45 0.35; H 2.04 1.95 1.64; N 1.48 1.38 -0.34; C 0.81 2.64 -0.65; H 1.50 3.34 -1.14; H 0.40 3.12 0.25; H -0.03 2.48 -1.35; C 1.24 -1.26 1.63; H 1.74 -0.75 2.45; C -0.10 -1.73 1.62; H -0.82 -1.64 2.43; C -0.34 -2.33 0.36; H -1.28 -2.78 0.03; C 0.84 -2.23 -0.41; H 0.97 -2.57 -1.43; C 1.82 -1.57 0.38; H 2.83 -1.33 0.06; Si 3.06 -0.57 -4.17; H 2.05 -0.48 -5.28; H 3.25 -2.04 -3.93; H 4.35 -0.07 -4.74; Si 2.33 0.55 -2.19; H 3.52 0.28 -1.34; H 1.09 -0.29 -2.08; H 2.14 1.92 -2.74"}]}], "rates": {"°C": [100, 200, 300, 400], "log10_rate_constant_cm3_per_molecule_and_s": {"ωB97M-V": [-24.0, -22.3, -21.2, -20.5], "PW6B95-D3(BJ)": [-22.6, -21.3, -20.4, -19.7], "PBE0-D3(BJ)": [-23.5, -22.0, -21.0, -20.2], "r²SCAN-D4": [-24.5, -22.8, -21.6, -20.8], "range": [1.9, 1.5, 1.2, 1.1]}, "ωB97M-V_log10_chance_per_collision": [-14.5, -12.9, -11.8, -11.1], "ωB97M-V_limited_at_300_°C_by": "a saddle", "ωB97M-V_tunnelling_factor_at_the_highest_saddle": [1.0, 1.0, 1.0, 1.0]}, "run_times": ["search over shapes, conformers and spins, with the learned potential OrbMol-v2, 2 runs (30 to 38 atoms): 185 to 296 s each on 16 vCPUs (AMD EPYC).", "ωB97X-D3(BJ) relaxations and vibrations, and single points in four functionals, in PySCF, 2 runs (30 to 38 atoms): 2,430 to 7,321 s each on 16 vCPUs (AMD EPYC).", "search over shapes, conformers and spins, with the learned potential OrbMol-v2, 2 runs (8 to 16 atoms): 16 to 35 s each on 4 vCPUs (AMD EPYC, Intel Xeon).", "ωB97X-D3(BJ) relaxations and vibrations, and single points in four functionals, in PySCF (8 atoms): 60 s on 4 vCPUs (AMD EPYC).", "ωB97X-D3(BJ) relaxations and vibrations, and single points in four functionals, in PySCF (16 atoms): 372 s on 8 vCPUs (AMD EPYC).", "search for a reaction's path, with the learned potential OrbMol-v2 (46 atoms): 6,793 s on 16 vCPUs (AMD EPYC).", "ωB97X-D3(BJ) saddle search and vibrations, and single points in four functionals, in PySCF (46 atoms): 23,399 s on 32 vCPUs (AMD EPYC).", "search for a reaction's path, with the learned potential OrbMol-v2 (46 atoms): 4,714 s on 32 vCPUs (AMD EPYC)."]}